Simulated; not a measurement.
{"formula": "Nb9Mn4Ge", "space_group": "I4/mcm", "property": "orbital make-up of the electronic states", "method": {"name": "r²SCAN, with Löwdin's projections of the states", "program": "our DFT code", "known_error": "In our tests on 61 crystals, our DFT code and VASP agreed within 0.05 eV on a centre and 1 point on a share nine times in ten, but another choice of orbitals often changes a share by 10 to 60% of itself, and typically moves a centre by 0.1 eV, or by 0.3 for an early metal's d and 0.7 for a metal's p."}, "notes": ["Our DFT code projects the states on free atoms' orbitals, made orthogonal by Löwdin's method, and our own script averages over energy, so counts and shares are approximate.", "A shell's centre is the mean energy of the middle 80% of its filled states, over all its element's atoms, and its marks are the means around their 10% and 90% points. Its count includes its share of the bonds, so a formally empty shell has one too.", "Energies are from the Fermi level, and states are counted down to −12 eV, or −17 for Nb 4d, Ge 4s and Ge 4p. A shell may have gaps between its marks, so its centre is a mean and needn't be a level. Weight in a distant band can pull a mark far out, and the centre too.", "Densities of states are of both spins, and are converged to about 5%, except beside narrow peaks and in dips. Those at the Fermi level are averaged over about 0.1 eV, so beside a steep edge they take in its tail.", "The rest of the states lies in shells that aren't named, such as most elements' outer s, or in no orbital, as between the atoms. Most metals' empty p shells aren't projected on, so their neighbours' counts and shares take in part of that weight.", "The remaining notes are on the crystal's structure and ground state.", "r²SCAN can give a metal moments that are too large, or that the real one lacks, and can choose the wrong order."], "caution": "The crystal's structure or ground state is in some doubt; see the notes after the results.", "structure": {"cell": {"a": 13.381, "c": 5.152}, "sites": [["Nb", "4b", 0, 0.5, 0.25], ["Nb", "16k", 0.0656, 0.2952, 0], ["Nb", "16k", 0.0816, 0.841, 0], ["Mn", "8e", 0.25, 0.25, 0.25], ["Mn", "8h", 0.1339, 0.6339, 0], ["Ge", "4a", 0, 0, 0.25]], "relaxed_in": "r²SCAN", "starting_structure": "a guess, made by putting other elements into another crystal's structure, and relaxing or resizing it with learned potentials"}, "values": {"filled_shells": {"Nb 4d": {"electrons_per_atom": 4.3, "centre_eV": -1.98, "lower_mark_eV": -4.0, "upper_mark_eV": -0.5}, "Mn 3d": {"electrons_per_atom": 5.6, "centre_eV": -2.72, "lower_mark_eV": -3.9, "upper_mark_eV": -0.8}, "Ge 4s": {"electrons_per_atom": 1.2, "centre_eV": -9.57, "lower_mark_eV": -11.6, "upper_mark_eV": -4.0}, "Ge 4p": {"electrons_per_atom": 2.9, "centre_eV": -3.81, "lower_mark_eV": -7.3, "upper_mark_eV": -1.4}}, "states_at_the_fermi_level_per_eV_per_atom": 0.71, "mean_states_per_eV_per_atom_in_ranges_from_the_fermi_level": {"−1.5 to 0 eV": 1.08, "−0.3 to 0 eV": 0.73, "0 to 0.3 eV": 0.89, "0 to 1.5 eV": 0.89}, "shares_at_the_fermi_level_percent": {"Nb 4d": 65, "Mn 3d": 22, "Ge 4p": 1, "the rest": 12}, "states_at_the_fermi_level_per_eV_per_atom_of_its_element": {"Nb 4d": 0.72, "Mn 3d": 0.54, "Ge 4s": 0.012, "Ge 4p": 0.091}}, "ground_state": {"method": "r²SCAN", "program": "our DFT code", "energy_above_hull_meV_per_atom": 8, "magnetic_order": "antiferromagnetic", "kind_of_order_is_decided_in_this_method": false}, "notes_on_the_results": {"notes": ["Within 1.5 eV of the Fermi level the density of states, per eV and atom and averaged over about 0.1 eV, is highest (1.33) at −1.30 eV. Within 1.5 eV of the Fermi level it is lowest (0.68) at −0.05 eV.", "The remaining notes are on the crystal's structure and ground state.", "The magnetic order is undecided, since the lowest states are too close to rank with confidence.", "Against the structure on which the magnetic orders were first compared, the lowest one's relaxation shifts atoms by up to 0.06 Å."]}, "run_times": {"this_property": ["Our DFT code, r²SCAN single point with density of states (28 atoms, 8×8×8 k-mesh, 14×14×14 k-mesh for the density of states, spin-polarised): 24 min on 16 vCPUs (Intel Xeon)."]}}